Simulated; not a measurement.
{"property": "energy of slip along a plane", "host": "ZrB2", "host_structure": "AlB2-type", "slip": "slip by 1/3[2 -1 -1 0] on (0 1 -1 1)", "series": ["The slip by 1/3[2 -1 -1 0] on (0 1 -1 1) in AlB2-type crystals", "Slip in AlB2-type ZrB2"], "definition": "It's the generalised stacking-fault energy: the excess over the perfect crystal, for each unit of area, as the crystal above a plane slips on that below. Its highest value is the unstable fault energy, and isn't a dislocation's Peierls barrier. On the straight path the atoms and the cell relax only along the normal. Its second half mirrors its first. On the free path they also relax sideways, at right angles to the vector. No atom relaxes along the vector, and the plane keeps its smallest cell, so a lower route may exist. This slip was chosen for its wide gap and short vector, and needn't be one that the crystal uses. Where the plane has unlike gaps between its layers of atoms, the curve is for one of them, which the structure shows.", "method": "r²SCAN, with plane waves and PAW, in a leaning periodic cell of 30 atoms with no vacuum, and one slip plane in its 22 Å. The learned potential PET-MAD mapped 121 shifts, up to 1.1 Å to either side of the straight path, in each of 2 gaps between atomic planes, and chose the gap. Its lowest route gave the free path's starts. The plane waves faded out smoothly about a cutoff of 300 eV, with Gaussian smearing of 0.2 eV, and energies are taken to zero width. It was relaxed on 10×7×2 k-points, and its energy is on 18×12×2 (generalised). The DFT code's search for lower electronic states ran on each final structure, and included magnetic ones. PBEsol, RPBE and LDA repeated the highest points as single points on r²SCAN's structures, at 300, 300 and 300 eV. The structures were scaled by 0.993 for PBEsol, 1.005 for RPBE and 0.987 for LDA, which brings the pure host to that functional's own volume. There is no spin–orbit coupling, and no vibration or temperature. Neighbours are listed out to 2.23 Å, or to 1.22 times the nearest one's distance if that is more.", "known_errors": "The energy of slip hasn't been checked against measurements. Cells half as long again moved six curves' tops by 0.3% on average. A search on a wider grid, with about four times the points, found no lower unbroken path for any of 20 curves drawn at random.", "geometry_r2SCAN": {"vector_in_the_printed_cells_ang": [-3.167, 0.0, 0.0], "its_length_ang": 3.167, "gap_between_the_atomic_planes_ang": 1.447}, "straight_path": {"highest_energy_mJ_per_m2": {"r2SCAN": 4112, "PBEsol": 4322, "RPBE": 3890, "LDA": 4441}, "agreement": "The methods agree on the sign. They span 551, or 13% of their mean size.", "its_share_of_the_vector": 0.5, "steepest_slope_r2SCAN_GPa": 45.29, "curve_r2SCAN": {"share_of_the_vector": [0.083, 0.167, 0.25, 0.333, 0.417, 0.5], "energy_mJ_per_m2": [431, 1481, 2643, 3557, 4023, 4112], "restoring_stress_GPa": [30.97, 44.89, 40.52, 26.75, 8.57, 0.0], "expansion_along_the_normal_ang": [0.03, 0.1, 0.22, 0.36, 0.53, 0.6], "shortest_distance_across_the_plane_ang": ["B–B 1.88", "B–B 2.03", "B–B 2.29", "B–Zr 2.49", "B–Zr 2.58", "Zr–B 2.61"]}, "at_the_highest_point_r2SCAN": {"on_the_coarser_mesh_mJ_per_m2": 4114, "nearest_inequivalent_atoms": [{"element": "B", "height_ang": -3.89, "neighbours_ang": "2 B at 1.823, 1 B at 1.845", "bader_charge_e": -0.83}, {"element": "Zr", "height_ang": -3.56, "neighbours_ang": "1 B at 2.405, 1 B at 2.539, 7 B at 2.546, 3 B at 2.550", "bader_charge_e": 1.67}, {"element": "B", "height_ang": -3.19, "neighbours_ang": "3 B at 1.822", "bader_charge_e": -0.8}, {"element": "B", "height_ang": -1.75, "neighbours_ang": "2 B at 1.777, 1 B at 1.819", "bader_charge_e": -0.64}, {"element": "Zr", "height_ang": -1.29, "neighbours_ang": "3 B at 2.526, 3 B at 2.564, 3 B at 2.607, 1 B at 2.616", "bader_charge_e": 1.62}, {"element": "B", "height_ang": -1.17, "neighbours_ang": "2 B at 1.777", "bader_charge_e": -1.0}], "cell_ang": [[3.167, 0.0, 0.0], [1.584, 4.487, 0.0], [-1.584, 1.181, 22.304]], "atoms_ang": ["B 1.584 0.846 0.534", "Zr 3.167 2.810 0.894", "B 0.000 0.287 1.253", "B 1.584 3.657 2.706", "Zr 1.584 1.134 3.065", "B 3.167 3.098 3.424", "B 3.167 1.980 4.880", "Zr 1.584 3.944 5.230", "B 1.584 1.421 5.599", "B 3.167 4.790 7.066", "Zr 3.167 2.267 7.402", "B 1.584 4.231 7.775", "B 1.584 3.114 9.210", "Zr 1.584 0.591 9.667", "B 0.000 2.555 9.789", "B 1.584 1.437 12.131", "Zr 3.167 3.401 12.253", "B 0.000 0.878 12.710", "B 1.584 4.247 14.145", "Zr 1.584 1.724 14.518", "B 0.000 3.688 14.854", "B 0.000 2.570 16.321", "Zr 1.584 4.535 16.690", "B 1.584 2.012 17.041", "B 3.167 5.381 18.496", "Zr 0.000 2.858 18.856", "B 1.584 4.822 19.214", "B 1.584 3.704 20.667", "Zr 1.584 1.181 21.026", "B 0.000 3.145 21.387"]}}, "free_path": {"highest_energy_mJ_per_m2": {"r2SCAN": 2960, "PBEsol": 3198, "RPBE": 2834, "LDA": 3281}, "agreement": "The methods agree on the sign. They span 447, or 15% of their mean size.", "its_share_of_the_vector": 0.33, "curve_r2SCAN": {"share_of_the_vector": [0.083, 0.167, 0.25, 0.333, 0.417, 0.5, 0.583, 0.667, 0.75, 0.833, 0.917], "energy_mJ_per_m2": [427, 1458, 2638, 2960, 2914, 2876, 2914, 2960, 2638, 1458, 427], "restoring_stress_GPa": [30.43, 44.49, 40.11, 1.04, -2.47, 0.0, 2.49, -0.98, -40.82, -44.5, -30.44], "expansion_along_the_normal_ang": [0.03, 0.1, 0.22, 0.5, 0.57, 0.59, 0.57, 0.5, 0.22, 0.1, 0.03], "move_to_the_side_ang": [-0.02, -0.06, 0.04, 0.84, 0.94, 0.97, 0.95, 0.85, 0.02, -0.06, -0.02], "shortest_distance_across_the_plane_ang": ["B–B 1.86", "B–B 1.96", "B–B 2.30", "B–Zr 2.43", "B–Zr 2.44", "B–Zr 2.44", "B–Zr 2.44", "B–Zr 2.43", "B–B 2.28", "B–B 1.96", "B–B 1.86"]}, "at_the_highest_point_r2SCAN": {"on_the_coarser_mesh_mJ_per_m2": 2965, "nearest_inequivalent_atoms": [{"element": "Zr", "height_ang": -3.52, "neighbours_ang": "1 B at 2.379, 3 B at 2.530, 2 B at 2.538, 3 B at 2.543, 3 B at 2.553", "bader_charge_e": 1.68}, {"element": "B", "height_ang": -3.13, "neighbours_ang": "2 B at 1.825, 1 B at 1.833", "bader_charge_e": -0.79}, {"element": "B", "height_ang": -1.71, "neighbours_ang": "2 B at 1.765, 1 B at 1.833", "bader_charge_e": -0.62}, {"element": "Zr", "height_ang": -1.21, "neighbours_ang": "1 B at 2.427, 1 B at 2.510, 2 B at 2.534, 1 B at 2.568, 2 B at 2.576, 2 B at 2.609, 1 B at 2.637", "bader_charge_e": 1.7}, {"element": "B", "height_ang": -1.15, "neighbours_ang": "2 B at 1.765", "bader_charge_e": -1.11}, {"element": "Zr", "height_ang": 3.52, "neighbours_ang": "1 B at 2.379, 3 B at 2.530, 2 B at 2.538, 3 B at 2.543, 3 B at 2.554", "bader_charge_e": 1.68}], "cell_ang": [[3.167, 0.0, 0.0], [1.584, 4.487, 0.0], [-1.056, 0.342, 22.206]], "atoms_ang": ["B 1.584 0.973 0.616", "Zr 3.167 2.936 0.976", "B 3.167 0.412 1.335", "B 1.584 3.783 2.788", "Zr 1.584 1.258 3.147", "B 3.167 3.222 3.506", "B 3.167 2.104 4.959", "Zr 1.584 4.074 5.314", "B 1.584 1.542 5.679", "B 1.584 0.423 7.155", "Zr 3.167 2.386 7.474", "B 1.584 4.350 7.868", "B 1.584 3.179 9.279", "Zr 1.584 0.661 9.781", "B 3.167 2.639 9.840", "B 2.112 0.766 12.148", "Zr 0.528 2.743 12.207", "B 2.112 4.712 12.709", "B 2.112 3.542 14.119", "Zr 2.112 1.018 14.514", "B 0.528 2.982 14.833", "B 0.528 1.863 16.308", "Zr 2.112 3.817 16.673", "B 2.112 1.300 17.029", "B 3.695 4.670 18.481", "Zr 0.528 2.147 18.841", "B 2.112 4.109 19.199", "B 2.112 2.992 20.652", "Zr 2.112 0.468 21.011", "B 0.528 2.432 21.372"]}}, "perfect_crystal_r2SCAN": {"space_group": "P6/mmm (191)", "unstrained_cell_to_which_the_indices_refer": {"a_ang": 3.167, "b_ang": 3.167, "c_ang": 3.551, "alpha": 90.0, "beta": 90.0, "gamma": 120.0}, "bulk_modulus_at_fixed_shape_and_sites_GPa": 243, "atoms": [{"element": "B", "neighbours_ang": "3 B at 1.829", "bader_charge_e": -0.82}, {"element": "Zr", "neighbours_ang": "12 B at 2.549", "bader_charge_e": 1.65}]}, "run_times": ["r²SCAN relaxation of the perfect crystal, in the DFT code (3 atoms): 14 s on 8 vCPUs (AMD EPYC).", "a search of paths of slip on the learned potential PET-MAD (18 atoms): 67 s on 16 vCPUs (AMD EPYC).", "r²SCAN single points of the perfect crystal, in the DFT code (30 atoms): 91 s on 8 vCPUs (AMD EPYC).", "r²SCAN relaxations and single points along a slip, in the DFT code, 18 runs (30 atoms): 125 to 564 s each on 16 vCPUs (AMD EPYC, AMD EPYC 9755, Intel Xeon).", "PBEsol search for the perfect crystal's volume, in the DFT code (3 atoms): 6 s on 8 vCPUs (AMD EPYC).", "PBEsol single points on r²SCAN's structures, in the DFT code (30 atoms): 207 s on 16 vCPUs (Intel Xeon).", "RPBE search for the perfect crystal's volume, in the DFT code (3 atoms): 6 s on 8 vCPUs (AMD EPYC).", "RPBE single points on r²SCAN's structures, in the DFT code (30 atoms): 269 s on 16 vCPUs (Intel Xeon).", "LDA search for the perfect crystal's volume, in the DFT code (3 atoms): 5 s on 8 vCPUs (AMD EPYC).", "LDA single points on r²SCAN's structures, in the DFT code (30 atoms): 563 s on 16 vCPUs (Intel Xeon)."]}